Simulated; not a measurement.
{"property": "binding of a point defect to a dislocation", "host": "W", "host_structure": "bcc", "dislocation": "1/2⟨111⟩ screw dislocation", "burgers_vector": "1/2⟨111⟩, 2.73 Å long", "line": "⟨111⟩", "defect": "W vacancy", "series": ["Substitutes for W, and its vacancy, at the 1/2⟨111⟩ screw dislocation in W, by defect", "W vacancy at the dislocations of W, by dislocation", "A vacancy at the 1/2⟨111⟩ screw dislocation in bcc elements, by host"], "definition": "The defect's energy in the perfect crystal less that at its best place found at the core, each over the same cell without it, so that a positive value means attraction. The defect is defined by the atoms added and removed, and may take any shape.", "cell": "A periodic cell of 693 atoms, 8.2 Å long along the line, has two straight dislocations of opposite sign. Each lies 24 Å from the nearest other, and the cell was strained to cancel its mean normal stresses across the line, which leaves shear stresses of up to 0.2 GPa. One dislocation takes the defect.", "method": "Plane-wave PAW DFT in our DFT code, at 0 K, with no vibrations or spin–orbit coupling. Every run has a cutoff of 330 eV (the middle of its fade, and below the program's default for many elements), with our DFT code's larger frozen core for W, and Gaussian smearing of 0.25 eV. PBEsol relaxed the structures, at its own lattice. The values in r²SCAN and RPBE are single points on those, scaled to each one's own volume. Each supercell's energy follows our DFT code's search for lower electronic states, magnetic ones included. The reference is a perfect supercell of 216 atoms with the same length along the line. Forces are under 0.02 eV/Å, with the atoms over 11 Å across the line from the defect held, on a 1×1×2 k-mesh that is shifted by a quarter step. Half-shifted meshes of 2×2×8 and 3×3×8 in the two cells, run from the same moments with no new search, change PBEsol's binding by -0.01 eV, which is added to each method's value. They also decide between places within 0.08 eV.", "search": "At the core the learned potential PET-MAD made 22 relaxations, from unlike sites and from random leaps. DFT relaxed 3 structures: the lowest of those and some sites picked for their strain or bonding. The perfect crystal was searched likewise, with 1 in DFT.", "known_errors": "This kind of calculation narrowly missed its check against measurements. r²SCAN gave 9 of 13 bindings within a factor of 1.5 (median error 18%), while H in Al, N in Fe, O in Ta and Ag in Al were 36 to 70% too weak. Differences between like cases had 13 of 16 signs right, but a median error of 53%, where 50% was allowed. That covers only the hosts Al, Fe, Ni, Cu, Ag, Ta and W. In a test with embedded-atom potentials, this cell bound a vacancy 0% more strongly in W and 6% more strongly in Fe than a cell over twice as wide. In 5 DFT repeats, a line at least half as long again changed the binding by 0.015 eV (3%) on average. In 11 random cases, a search twice as wide and from another seed changed none by over 0.03 eV (3%). On nine bindings in Al, Cu, Mo and W, eight of them in smaller cells, r²SCAN in VASP differed by 0.012 eV (2%) on average, and by at most 0.035 eV (9%). On 27 in Al, Nb and Ta it differed by 0.029 eV (4%) on average, and most for Fe, whose moments differed too: by 0.12 eV (14%) in Ta, and by 0.23 eV in Nb, where our DFT code found no binding. In 58 tests of r²SCAN, PBEsol and RPBE on small cells, these settings gave forces within 0.5% of those at 600 eV with the default cores.", "binding_energy_eV": {"PBEsol": 0.94, "r²SCAN": 1.02, "RPBE": 0.87}, "agreement": "All find attraction. They span 0.15 eV, or 16% of their mean size.", "by_place": {"about": "PBEsol's binding at each unlike place that it relaxed, on the relaxations' mesh, plus the finer meshes' change of the best place's binding. So the other rows can be 0.1 eV off.", "columns": ["x from the core's middle (Å)", "y", "the clean site's volume (% over the crystal's)", "nearest atoms", "binding (eV)"], "rows": [[0.0, 1.5, 3.4, "10 W at 2.55–3.03 Å from the defect's middle", 0.94], [2.6, 1.5, 1.4, "12 W at 2.56–3.19 Å from the defect's middle", 0.79], [-12.9, -12.0, 0.1, "14 W at 2.70–3.14 Å from the defect's middle", 0.04, "between the dislocations"]]}, "structures_in_PBEsol": {"about": "Of the main states. Atoms are given in Å from the middle of the defect, with z along the line, and at the core y normal to {110}. The crystal's nearest neighbours are 2.73 Å apart.", "clean_core": {"atoms_unlike_the_crystal's_by_common_neighbour_analysis_in_2.73_ang_of_line": {"other": 3}}, "at_the_core": {"ang_from_the_core's_middle": 1.5, "clean_site's_Voronoi_volume_percent_over_the_crystal's": 3.4, "nearest_atoms": "10 W at 2.55–3.03 Å from the defect's middle", "ang_off_its_site": 0.0, "host_atoms_that_moved_over_0.3_bonds": 0, "moment_added_to_the_cell_muB": 0.0, "atoms": ["W -2.53 0.00 -0.34", "W 2.53 0.00 0.33", "W 0.00 0.00 -2.56", "W -0.01 0.00 2.58", "W 1.27 -2.23 0.83", "W -1.26 -2.23 -0.84", "W -1.30 2.21 1.09", "W 1.30 2.21 -1.10", "W 1.28 2.22 1.61", "W -1.28 2.22 -1.62", "W -1.32 -2.30 1.90", "W 1.33 -2.30 -1.91", "W -2.65 -0.02 2.37", "W 2.65 -0.02 -2.38", "W 2.61 -0.02 3.07", "W -2.61 -0.02 -3.08"]}, "in_the_perfect_crystal": {"nearest_atoms": "14 W at 2.69–3.13 Å from the defect's middle", "ang_off_its_site": 0.0, "host_atoms_that_moved_over_0.3_bonds": 0, "moment_added_to_the_cell_muB": 0.0, "atoms": ["W -1.27 -2.20 0.90", "W 1.27 2.20 -0.90", "W 1.27 -2.20 -0.90", "W -1.27 2.20 0.90", "W -2.55 0.00 -0.90", "W 2.54 0.00 0.90", "W 0.00 0.00 -2.73", "W 0.00 0.00 2.73", "W 1.27 -2.21 1.81", "W -1.28 2.21 -1.81", "W -1.28 -2.21 -1.81", "W 1.28 2.21 1.81", "W 2.55 0.00 -1.81", "W -2.55 0.00 1.81"]}}, "run_times": ["PBEsol relaxation of the host alone in the dipole's cell, with a search for lower electronic states, in our DFT code (693 atoms): 180 s on one H200.", "a search of a defect's sites and shapes, with the learned potential PET-MAD, 2 runs (216 to 693 atoms): 82 to 151 s each on 16 vCPUs (AMD EPYC).", "PBEsol relaxation of the defect in the dipole's cell, with a search for lower electronic states, in our DFT code, 3 runs (692 atoms): 162 to 191 s each on one H100.", "PBEsol single point of the host alone in the dipole's cell, on a finer mesh, in our DFT code (693 atoms): 131 s on one H100.", "PBEsol single point of the defect in the dipole's cell, on a finer mesh, in our DFT code (692 atoms): 109 s on one H200.", "r²SCAN single point of the defect in the dipole's cell, with a search for lower electronic states, in our DFT code (692 atoms): 258 s on one H100.", "r²SCAN single point of the host alone in the dipole's cell, with a search for lower electronic states, in our DFT code (693 atoms): 254 s on one H200.", "RPBE single point of the defect in the dipole's cell, with a search for lower electronic states, in our DFT code (692 atoms): 140 s on one H100.", "RPBE single point of the host alone in the dipole's cell, with a search for lower electronic states, in our DFT code (693 atoms): 140 s on one H200.", "PBEsol relaxation of the host alone in the perfect supercell, with a search for lower electronic states, in our DFT code (216 atoms): 1,036 s on 8 vCPUs (AMD EPYC).", "PBEsol relaxation of the defect in the perfect supercell, with a search for lower electronic states, in our DFT code (215 atoms): 1,166 s on 8 vCPUs (AMD EPYC).", "PBEsol single point of the host alone in the perfect supercell, on a finer mesh, in our DFT code (216 atoms): 25 s on one H200.", "PBEsol single point of the defect in the perfect supercell, on a finer mesh, in our DFT code (215 atoms): 24 s on one H100.", "r²SCAN single point of the defect in the perfect supercell, with a search for lower electronic states, in our DFT code (215 atoms): 2,031 s on 8 vCPUs (AMD EPYC).", "r²SCAN single point of the host alone in the perfect supercell, with a search for lower electronic states, in our DFT code (216 atoms): 1,299 s on 8 vCPUs (AMD EPYC).", "RPBE single point of the defect in the perfect supercell, with a search for lower electronic states, in our DFT code (215 atoms): 1,305 s on 8 vCPUs (AMD EPYC).", "RPBE single point of the host alone in the perfect supercell, with a search for lower electronic states, in our DFT code (216 atoms): 767 s on 8 vCPUs (AMD EPYC)."]}